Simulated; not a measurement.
{"formula": "Ba5As4", "space_group": "Cmce", "property": "orbital make-up of the electronic states", "method": {"name": "r²SCAN+rVV10, with Löwdin's projections of the states", "program": "our DFT code", "known_error": "In our tests on 61 crystals, our DFT code and VASP agreed within 0.05 eV on a centre and 1 point on a share nine times in ten, but another choice of orbitals often changes a share by 10 to 60% of itself, and typically moves a centre by 0.1 eV, or by 0.3 for an early metal's d and 0.7 for a metal's p."}, "notes": ["Our DFT code projects the states on free atoms' orbitals, made orthogonal by Löwdin's method, and our own script averages over energy, so counts and shares are approximate.", "A shell's centre is the mean energy of the middle 80% of its filled states, over all its element's atoms, and its marks are the means around their 10% and 90% points. Its count includes its share of the bonds, so a formally empty shell has one too.", "Energies are from the valence-band top, and states are counted down to −17 eV. A shell may have gaps between its marks, so its centre is a mean and needn't be a level. Weight in a distant band can pull a mark far out, and the centre too.", "The shares of the highest filled and the lowest empty state are means over any states that are degenerate with them. Those within 0.3 eV can differ, since a flatter band nearby can outweigh that state.", "The rest of the states lies in shells that aren't named, such as most elements' outer s, or in no orbital, as between the atoms. Most metals' empty p shells aren't projected on, so their neighbours' counts and shares take in part of that weight.", "The empty d shell of Ba is projected on for the shares, and not for the counts.", "The d shell of Ba is wide enough to take in part of the neighbours' states, so its weight in the filled states can be too high.", "These states are calculated without spin–orbit coupling, which would split Ba 5p."], "caution": "The crystal's structure or ground state is in some doubt; see the notes after the results.", "values": {"filled_shells": {"Ba 5p": {"electrons_per_atom": 6.0, "centre_eV": -13.44, "lower_mark_eV": -14.0, "upper_mark_eV": -12.9}, "As 4s": {"electrons_per_atom": 1.8, "centre_eV": -9.41, "lower_mark_eV": -11.8, "upper_mark_eV": -8.8}, "As 4p": {"electrons_per_atom": 4.7, "centre_eV": -1.44, "lower_mark_eV": -3.6, "upper_mark_eV": -0.5}}, "shares_within_0.3_eV_of_the_valence_band_top_percent": {"As 4p": 77, "Ba 5d": 18, "the rest": 5}, "shares_within_0.3_eV_of_the_conduction_band_bottom_percent": {"Ba 5d": 54, "As 4p": 31, "As 4s": 6, "the rest": 9}, "shares_of_the_highest_filled_state_percent": {"As 4p": 85, "Ba 5d": 10, "the rest": 6}, "shares_of_the_lowest_empty_state_percent": {"Ba 5d": 52, "As 4p": 29, "As 4s": 8, "the rest": 12}}, "structure": {"cell": {"a": 16.849, "b": 8.544, "c": 8.618}, "sites": [["Ba", "4a", 0, 0, 0], ["Ba", "16g", 0.1469, 0.1689, 0.3357], ["As", "8d", 0.198, 0, 0], ["As", "8f", 0, 0.1051, 0.6042]], "relaxed_in": "r²SCAN+rVV10", "starting_structure": "a guess, made by putting other elements into another crystal's structure, and relaxing or resizing it with learned potentials"}, "ground_state": {"method": "r²SCAN+rVV10", "program": "our DFT code", "energy_above_hull_meV_per_atom": 0, "magnetic_order": "none"}, "notes_on_the_results": {"notes": ["The highest energy at which Ba 5p holds most of the states is −13.07 eV, and the next band begins 1.80 eV above that.", "The remaining notes are on the crystal's structure and ground state.", "The crystal's relaxation began in space group Pnma with 36 atoms in the primitive cell, and ended within 0.03 Å of the higher symmetry of space group Cmce.", "At its size, the gap in r²SCAN+rVV10 is typically 20 to 40% too narrow, by our tests, and can be under half the real one."]}, "run_times": {"this_property": ["Our DFT code, r²SCAN+rVV10 single point with density of states, 2 runs (18 atoms, 4×4×4 k-mesh, 448-point k-mesh for the density of states): 44 to 46 s each on 16 vCPUs (AMD EPYC).", "Of these, the runs added for the analysis of the shells (methods run: r²SCAN+rVV10) used 12 vCPU-minutes.", "Of these, the runs added for the analysis of the band edges (methods run: r²SCAN+rVV10) used 12 vCPU-minutes.", "A calculation may also rest on runs that weren't added for it."]}}